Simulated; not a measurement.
{"film": "amorphous In–Ga–Zn oxide (In:Ga:Zn = 1:3:2)", "defect": "one F in place of an O", "series": "F atoms in place of O in amorphous In–Ga–Zn oxide (In:Ga:Zn = 1:3:2), from site to site", "method": "Plane-wave PAW DFT in our DFT code, at the one k-point (¼, ¼, ¼) and at the film's own fixed lattice. r²SCAN found the structures, with the middle of a smooth cutoff at 330 eV in the searches and then at 540 eV. HSE06, DD-PBE0 and HISS are single points at those structures, at 510 eV. DD-PBE0 has 1/ε∞ = 0.294 of exact exchange, by the film's calculated ε∞, and HISS is a double range-separated hybrid. An even number of electrons was relaxed without spin, and then tested for a lower magnetic state in r²SCAN, but not in the hybrids. \"HSE06, relaxed\" is no single point, but has each structure converged again in HSE06. At each charge DFT relaxed starting structures about the site. Where a first round of those gave a form of the wanted sort, with an even number of electrons, a learned potential proposed more. The lowest form of that sort was taken, which needn't be the lowest in the cell. Where hops were searched, it then settled, step by step, into any lower minimum that it reaches with its charge kept, either over less than 0.2 eV or, if that minimum is no hop away, by a way no higher than its lowest hop. The film wasn't annealed about it. At +1 it's the ion F⁻ at the chosen O's site, or within 2.5 Å of it. At −1, r²SCAN searched for a form that traps two further electrons on metals, of which one lies within 4.2 Å of that site or of the ion. Where there is none, or the level (+1/−1) lies over the conduction edge, it's a shallow donor as far as this search shows, and any such trap is at most metastable. Its starts had the ion at or beside its site, so that form and level are for an ion that has had no time to diffuse away. Parting into a neutral vacancy and a distant ion is often lower, and is estimated apart, where both were calculated. That adds the vacancy's formation energy to that of the added ion that is its cell's lowest in r²SCAN, with no interaction or barrier. Charge 0 wasn't searched, since all three traps of one electron that we tested gave it to the band in a larger cell. A hop moves the defect by over 1.5 Å, or changes which anions are bonded to each other. It keeps its charge all the way, and in r²SCAN has a barrier back of at least 0.15 eV. Ways on which the charge leaves for a band weren't aimed at, and don't count. A move of under 2.5 Å counts only if the ion both loses a metal and gains one. Changing places with an O was hardly searched. A hop may only cross the void that it's in, and leaving that can take several times as much, so the lowest doesn't show how mobile it is. Its hops were aimed at places between the film's atoms. Most leave its own site vacant, though an O may move in. Those by way of a second vacancy, which may be far lower, weren't searched. A hop's barrier is r²SCAN's highest saddle over the start, with no zero-point energy or correction for images. Where it has several, those within 0.1 eV of that one were tested too, and some lower ones, as where its prefactor is large. Its rate adds the waiting time over any of them that lengthens the wait by a quarter or more in some method. An untested one may still be the slowest. A rate is along that one way, and counts no time in any minimum but the start. A hop's end may fall further. A single hop may be undone, so these aren't the activation energies of diffusion. Climbing-image nudged elastic bands (NEBs) ran towards the likeliest neighbouring minima. A saddle was sought at each hump, and any that converged was relaxed down both sides, until saddles, or NEBs with no hump, joined the two ends, or a few rounds had run. The lowest hops found are given, with each sort of end in turn. Rates are from harmonic transition-state theory with quantum modes and no thermal expansion, times Skodje and Truhlar's tunnelling factor for a parabolic barrier. A prefactor is one saddle's rate divided by exp(−barrier/kT), so it includes the zero-point energy, which the barrier leaves out. Every method's rate has r²SCAN's prefactor, in which any other mode within 15 cm⁻¹ of zero counts as 15. The modes are the whole cell's, at the lower cutoff. Structures and charges are r²SCAN's. A way that was still unjoined after a few rounds of NEBs was dropped, unless those put it under every joined hop, in which case more were run. In, Ga and Zn count as bonded to O, F or N within 2.65, 2.35 and 2.5 Å, and to Cl within 0.35 more. Two anions are bonded within 2.1 Å, or 2.3 with Cl. A metal's count of O leaves out an added O₂. Its bond to O is broken or made if it passes that length by 0.15 Å on both sides.", "film's_making": "The film is modelled by 8 cubic, periodic and stoichiometric cells of 168 atoms, with no surface and no hydrogen of their own. A learned potential cooled each from a melt, at 10 K/ps from 1,900 to 700 K, at no pressure. r²SCAN relaxed the cells to zero pressure, though a cube keeps a shear stress of about 1 GPa, and aged them: it put a vacancy (neutral, and +2) or a proton at each O, or a hydride beside each metal atom, relaxed, undid that and relaxed again, and kept any form that was over 0.04 eV lower with no O–O or metal–metal bond. A wider search can still find lower ones. A sputtered or ALD film isn't made so, and its structure may differ.", "known_errors": "At 14 sites of seven such defects in two compositions, r²SCAN's search was repeated with about twice the starts and paths. Two, of F and Cl in an O's place, found lower starts and hadn't ended. Of the others' 14 lowest barriers, eight stayed within 0.05 eV, and six fell, by 3 to 23%, so a lower hop is often missed. Converged again in cells four times as large, in r²SCAN at the lower cutoff, 13 barriers moved by 0.06 eV (root mean square; 4% of their mean), and one of them by about 20%. Another, which moves 26 atoms, didn't converge there. At the same structures, 94 r²SCAN barriers, none of them O₂'s, differed in VASP by 0.05 eV (root mean square; 4% of their mean), and the oxide ion's by 9%. Against the RPA at the same structures, 131 barriers of F, Cl, N₂ and the oxide ion differed by 8% in r²SCAN, 4% in HSE06, 5% in DD-PBE0 and 14% in HISS (root mean squares, over their mean of 1.3 eV). These defects' prefactors weren't tested, and nor was the harmonic approximation.", "lab_check": "We know of no measured barrier or rate that is surely this defect's, so these values are unchecked.", "cell": {"atoms": "In12 Ga36 Zn24 O96", "side_Å": 12.77, "film's_density_g/cm³": 5.48}, "site": "cell 6, site 134 (Ga2Zn), an O that was chosen at random, apart from its cell's others", "charges": [{"charge": "+1", "start": {"it_is": "a fluoride ion", "its_anions": [{"atom": "F", "its_metals_(and_how_many_O_each_has)": "Ga at 1.93 Å (3 O), Ga at 1.98 Å (3 O), Zn at 2.22 Å (4 O)", "Bader_charge_e": -0.79}]}, "search": "18 relaxations at neighbouring places, 26 NEBs and 25 saddles, some of which may be the same", "hops": [{"hop": "F moves to another place", "its_move_Å": 3.02, "its_metals": {"kept": "Ga", "lost": "GaZn", "gained": "InGa"}, "from_its_site_at_the_start_and_the_end_Å": [0.1, 3.0], "an_O_ends_within_1_Å_of_where_it_was": false, "saddles_on_the_way": 1, "film's_change": {"furthest_move": "F by 3.02 Å", "move_over_0.5_Å": "1 F and 1 Ga", "bonds_broken": "1 In–O", "bonds_made": "1 Ga–O"}, "saddle": {"its_unstable_mode_moves_most": "F", "its_anions": [{"atom": "F", "its_metals_(and_how_many_O_each_has)": "Ga at 1.88 Å (3 O), Ga at 1.92 Å (4 O)", "Bader_charge_e": -0.81}], "atoms_within_3.5_Å_of_the_moving_F_xyz": "F 0.00 0.00 0.00; Ga -0.69 -1.28 -1.20; Ga 0.80 0.86 1.52; O 2.28 0.41 0.40; O -1.34 0.72 1.81; O 0.73 -0.76 -2.19; O -2.28 -0.75 -0.42; Ga 1.99 0.41 -1.39; In -2.50 1.36 0.15; Zn -2.00 -1.22 1.63; O 1.22 2.03 -1.89; O 0.67 2.69 1.35; O 1.01 0.00 3.09; Zn 0.76 3.32 -0.51; O -1.13 -3.02 -1.33", "imaginary_wavenumber_cm⁻¹": 154}, "end": {"it_is": "a fluoride ion", "its_anions": [{"atom": "F", "its_metals_(and_how_many_O_each_has)": "Ga at 2.19 Å (4 O), Ga at 2.24 Å (3 O), In at 2.24 Å (5 O)", "Bader_charge_e": -0.81}]}, "end_over_the_start_eV": {"r²SCAN": 1.73, "HSE06": 1.82, "DD-PBE0": 1.85, "HISS": 1.98, "HSE06, relaxed": 1.81}, "barrier_eV": {"r²SCAN": 2.08, "HSE06": 2.12, "DD-PBE0": 2.12, "HISS": 2.21, "HSE06, relaxed": 2.12}, "barrier's_range_across_methods": {"eV": 0.13, "percent_of_their_mean": 6}, "zero-point_change_eV": 0.03, "rates": {"100 °C": {"prefactor_THz": 3.0, "log10_of_the_rate_per_second": {"r²SCAN": -15.6, "HSE06": -16.1, "DD-PBE0": -16.2, "HISS": -17.4, "HSE06, relaxed": -16.1}, "range_in_decades": 1.8}, "250 °C": {"prefactor_THz": 3.4, "log10_of_the_rate_per_second": {"r²SCAN": -7.5, "HSE06": -7.9, "DD-PBE0": -7.9, "HISS": -8.8, "HSE06, relaxed": -7.9}, "range_in_decades": 1.3}, "400 °C": {"prefactor_THz": 3.6, "log10_of_the_rate_per_second": {"r²SCAN": -3.0, "HSE06": -3.3, "DD-PBE0": -3.3, "HISS": -4.0, "HSE06, relaxed": -3.3}, "range_in_decades": 1.0}}}], "barriers_of_the_other_hops_that_were_found,_in_r²SCAN_at_the_lower_cutoff_eV": [2.3, 3.29], "notes": ["r²SCAN's search also met a minimum 0.38 eV under the start, with the defect 2.7 Å away and 2 of the atoms moved by over 0.5 Å."]}], "note_on_the_runs": "A run of rough relaxations has up to four, with the time of all and the steps of the longest.", "run_times": ["rough r²SCAN relaxations of a search, in our DFT code, 5 runs (168 atoms): 590 to 1,478 s each on 4 vCPUs (AMD EPYC, Intel Xeon).", "rough r²SCAN bands, with their saddles and descents, in our DFT code, 26 runs (168 atoms): 269 to 7,564 s each on 4 vCPUs (AMD EPYC, Intel Xeon).", "r²SCAN saddle search and single point, in our DFT code (168 atoms): 631 s on 8 vCPUs (Intel Xeon).", "single points in HSE06, DD-PBE0, HISS, with the search for lower states, in our DFT code, 2 runs (168 atoms): 41 to 48 s each on one H100.", "HSE06 saddle search and single point, in our DFT code (168 atoms): 33 s on one H100.", "r²SCAN relaxation and single point, in our DFT code (168 atoms): 309 s on 8 vCPUs (Intel Xeon).", "HSE06 relaxation and single point, in our DFT code (168 atoms): 25 s on one H100.", "the whole cell's rough r²SCAN force constants, by finite differences, in our DFT code, 2 runs (168 atoms): 205 to 233 s each on one H100."]}